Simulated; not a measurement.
{"series": "Wet etching by H₃O⁺ (hydrolysis), with no further water molecules: Si–NH₂, with NH₂ or OH on the centre", "what_changes": "the number of OH groups on the centre", "about": "These values are gathered from the members' own records, and the series may have further members that aren't given here. A pair of members is compared in the methods that have both. The methods disagree on it if two put it in opposite orders, each by more than any stated margin, and it's otherwise too close to tell if one is within that margin. Signs are counted likewise. A percentage is null where the mean size is within the margin. Agreement between methods doesn't show that they're right.", "quantities": [{"quantity": "the free-energy barrier at 25 °C, in kJ/mol, as the largest rise from the separate reactants, their complex or an intermediate", "methods_and_checks": ["Each cluster is a free molecule, whose name gives the bond that breaks after a dash, or as atoms 1 and 2 of its SMILES, and one step's rate isn't a film's etch rate. The functionals' values are def2-TZVPD single points by PySCF 2.15.1, in SMD water unless another continuum is named, on B3LYP-D4's structures, which a learned potential proposed, and with B3LYP-D4's vibrations. Any CCSD(T) is Psi4 1.11's DLPNO, with MP2's correction to the basis limit and ωB97M-V's solvation. The separate reactants are the cluster alone, and the etchant with its waters, each at 1 mol/L but for water, which is pure. Every method's barrier is along the path whose top is the lowest found by ωB97M-V, though it may start from a minimum beside that path, and every method's highest free energy is on that same path, which needn't be the lowest by the other methods. These calculations missed their check against measurements. ωB97M-V's barriers are 13 kJ/mol (17%) off on average for molecules in water, and order 49 of 53 clearly different pairs rightly, but its differences are about as far off as the measured ones are large. Against films' etch rates it's 27 kJ/mol (30%) off for Si, Ge and their compounds, and 44 (54%) too low for metals' oxides. It orders only 24 of 35 clear pairs of films rightly, and wrongly makes nitride faster than silica in dilute HF, and Ge slower than Si in H₂O₂.", "The continuum alone hydrates a small ion too weakly, so with few waters the separate reactants lie too high, by tens of kJ/mol where there are none, and the levels above them are too low. The barrier can still be much higher, with so little water to carry a proton or hydrate the group that leaves.", "Water's own path also runs in such a bath, so a barrier above water's doesn't mean that this etchant slows the step."], "members": [{"member": "Si(NH₂)₃–NH₂", "note": "Associative.", "ωB97M-V": 62.1, "PBE0-D3(BJ)": 59.3, "r²SCAN-D4": 53.8, "LC-ωPBE-D3(BJ)": 59.7, "CCSD(T)": 66.4, "ωB97M-V in C-PCM": 57.4}, {"member": "Si(OH)₃–NH₂", "note": "Associative.", "ωB97M-V": 69.3, "PBE0-D3(BJ)": 77.5, "r²SCAN-D4": 73.2, "LC-ωPBE-D3(BJ)": 76.9, "CCSD(T)": 73.4, "ωB97M-V in C-PCM": 74.1}], "agreement": {"margin": 4.0, "all methods": {"on_each_member's_sign": {"agree": 2, "disagree": 0}, "on_each_pair's_order": {"agree": 1, "disagree": 0}}, "PBE0-D3(BJ) against ωB97M-V": {"on_each_member's_sign": {"agree": 2, "disagree": 0}, "on_each_pair's_order": {"agree": 1, "disagree": 0}, "mean_difference": 2.7, "mean_absolute_difference_as_percent_of_the_mean_size": 8.4, "mean_absolute_difference_in_changes_between_members_as_percent_of_their_mean_size": 152.8}, "r²SCAN-D4 against ωB97M-V": {"on_each_member's_sign": {"agree": 2, "disagree": 0}, "on_each_pair's_order": {"agree": 1, "disagree": 0}, "mean_difference": -2.2, "mean_absolute_difference_as_percent_of_the_mean_size": 9.3, "mean_absolute_difference_in_changes_between_members_as_percent_of_their_mean_size": 169.4}, "LC-ωPBE-D3(BJ) against ωB97M-V": {"on_each_member's_sign": {"agree": 2, "disagree": 0}, "on_each_pair's_order": {"agree": 1, "disagree": 0}, "mean_difference": 2.6, "mean_absolute_difference_as_percent_of_the_mean_size": 7.6, "mean_absolute_difference_in_changes_between_members_as_percent_of_their_mean_size": 138.9}, "CCSD(T) against ωB97M-V": {"on_each_member's_sign": {"agree": 2, "disagree": 0}, "on_each_pair's_order": {"agree": 1, "disagree": 0}, "mean_difference": 4.2, "mean_absolute_difference_as_percent_of_the_mean_size": 6.4, "mean_absolute_difference_in_changes_between_members_as_percent_of_their_mean_size": 2.8}, "ωB97M-V in C-PCM against ωB97M-V": {"on_each_member's_sign": {"agree": 2, "disagree": 0}, "on_each_pair's_order": {"agree": 1, "disagree": 0}, "mean_difference": 0.05, "mean_absolute_difference_as_percent_of_the_mean_size": 7.2, "mean_absolute_difference_in_changes_between_members_as_percent_of_their_mean_size": 131.9}}}, {"quantity": "the path's highest free energy above the separate reactants at 25 °C, in kJ/mol", "methods_and_checks": ["Each cluster is a free molecule, whose name gives the bond that breaks after a dash, or as atoms 1 and 2 of its SMILES, and one step's rate isn't a film's etch rate. The functionals' values are def2-TZVPD single points by PySCF 2.15.1, in SMD water unless another continuum is named, on B3LYP-D4's structures, which a learned potential proposed, and with B3LYP-D4's vibrations. Any CCSD(T) is Psi4 1.11's DLPNO, with MP2's correction to the basis limit and ωB97M-V's solvation. The separate reactants are the cluster alone, and the etchant with its waters, each at 1 mol/L but for water, which is pure. Every method's barrier is along the path whose top is the lowest found by ωB97M-V, though it may start from a minimum beside that path, and every method's highest free energy is on that same path, which needn't be the lowest by the other methods. These calculations missed their check against measurements. ωB97M-V's barriers are 13 kJ/mol (17%) off on average for molecules in water, and order 49 of 53 clearly different pairs rightly, but its differences are about as far off as the measured ones are large. Against films' etch rates it's 27 kJ/mol (30%) off for Si, Ge and their compounds, and 44 (54%) too low for metals' oxides. It orders only 24 of 35 clear pairs of films rightly, and wrongly makes nitride faster than silica in dilute HF, and Ge slower than Si in H₂O₂.", "The continuum alone hydrates a small ion too weakly, so with few waters the separate reactants lie too high, by tens of kJ/mol where there are none, and the levels above them are too low. The barrier can still be much higher, with so little water to carry a proton or hydrate the group that leaves.", "Water's own path also runs in such a bath, so a barrier above water's doesn't mean that this etchant slows the step."], "members": [{"member": "Si(NH₂)₃–NH₂", "ωB97M-V": -33.3, "PBE0-D3(BJ)": -45.9, "r²SCAN-D4": -47.3, "LC-ωPBE-D3(BJ)": -44.0, "CCSD(T)": -27.3, "ωB97M-V in C-PCM": -57.3}, {"member": "Si(OH)₃–NH₂", "ωB97M-V": 4.0, "PBE0-D3(BJ)": 3.7, "r²SCAN-D4": 0.7, "LC-ωPBE-D3(BJ)": 6.7, "CCSD(T)": 7.6, "ωB97M-V in C-PCM": -17.3}], "agreement": {"margin": 4.0, "all methods": {"on_each_member's_sign": {"agree": 1, "disagree": 1}, "on_each_pair's_order": {"agree": 1, "disagree": 0}}, "PBE0-D3(BJ) against ωB97M-V": {"on_each_member's_sign": {"agree": 1, "disagree": 0, "too_close_to_tell": 1}, "on_each_pair's_order": {"agree": 1, "disagree": 0}, "mean_difference": -6.45, "mean_absolute_difference_as_percent_of_the_mean_size": 34.6, "mean_absolute_difference_in_changes_between_members_as_percent_of_their_mean_size": 33.0}, "r²SCAN-D4 against ωB97M-V": {"on_each_member's_sign": {"agree": 1, "disagree": 0, "too_close_to_tell": 1}, "on_each_pair's_order": {"agree": 1, "disagree": 0}, "mean_difference": -8.65, "mean_absolute_difference_as_percent_of_the_mean_size": 46.4, "mean_absolute_difference_in_changes_between_members_as_percent_of_their_mean_size": 28.7}, "LC-ωPBE-D3(BJ) against ωB97M-V": {"on_each_member's_sign": {"agree": 1, "disagree": 0, "too_close_to_tell": 1}, "on_each_pair's_order": {"agree": 1, "disagree": 0}, "mean_difference": -4.0, "mean_absolute_difference_as_percent_of_the_mean_size": 35.9, "mean_absolute_difference_in_changes_between_members_as_percent_of_their_mean_size": 35.9}, "CCSD(T) against ωB97M-V": {"on_each_member's_sign": {"agree": 1, "disagree": 0, "too_close_to_tell": 1}, "on_each_pair's_order": {"agree": 1, "disagree": 0}, "mean_difference": 4.8, "mean_absolute_difference_as_percent_of_the_mean_size": 25.7, "mean_absolute_difference_in_changes_between_members_as_percent_of_their_mean_size": 6.4}, "ωB97M-V in C-PCM against ωB97M-V": {"on_each_member's_sign": {"agree": 1, "disagree": 0, "too_close_to_tell": 1}, "on_each_pair's_order": {"agree": 1, "disagree": 0}, "mean_difference": -22.6, "mean_absolute_difference_as_percent_of_the_mean_size": 121.4, "mean_absolute_difference_in_changes_between_members_as_percent_of_their_mean_size": 7.2}}}]}